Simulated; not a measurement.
{"material": "amorphous Sr₄₀Si₃₈Al₂₂ oxide", "family": "silicate, aluminate and oxynitride glasses", "design": {"Al": 22, "Mg": 0, "Sr": 40, "La": 0, "Y": 0, "Sc": 0, "Ta": 0, "Ti": 0, "nitrogen": 0}, "nominal_atomic_percent": {"Sr": 16.06, "Si": 15.26, "Al": 8.84, "O": 59.84}, "method": "One small cell of this glass, which a learned potential quenched from the melt. r²SCAN in the DFT code relaxed the atoms without spin, in a cell whose volume the potential had set, and HSE06 was run on the result. A gap lies between a cell's highest filled and lowest empty levels at Γ, so tail and defect states count. The formation energy is from the elements' crystals and O₂ and N₂ molecules, with no correction. The quench is many orders of magnitude faster than any real melt's, and the glass has no hydrogen or pores, so a deposited film may be denser or lighter. This composition may crystallise or unmix when it is really melted.", "check_against_measurements": "None of these values has been checked against measurements.", "atoms_in_the_cell": {"Al": 6, "O": 48, "Si": 13, "Sr": 13}, "shows_crystalline_order": false, "formation_energy_ev_per_atom": -3.148, "r2scan_gap_ev": 3.95, "hse06_gap_ev": 5.002, "relaxation": {"converged": true, "steps": 7, "energy_change_ev": -0.083, "largest_force_left_ev_per_angstrom": 0.029}, "structure_from_the_learned_potential": {"cubic_cell_side_angstrom": 10.616, "positions_angstrom": {"Al": [[9.963, 2.23, 5.696], [8.451, 0.896, 3.24], [3.699, 8.876, 5.972], [0.782, 0.653, 1.928], [7.723, 8.967, 3.112], [9.098, 9.227, 8.257]], "O": [[3.154, 2.91, 1.963], [6.763, 6.693, 6.559], [6.888, 8.305, 4.52], [0.921, 6.409, 7.063], [10.185, 3.802, 5.084], [9.35, 0.182, 9.007], [8.139, 8.346, 1.527], [4.803, 3.039, 7.579], [9.892, 1.398, 2.366], [2.223, 2.846, 7.845], [9.631, 2.095, 7.39], [7.026, 10.515, 2.696], [1.982, 0.716, 3.265], [9.195, 9.729, 3.766], [3.763, 0.696, 8.408], [1.684, 1.196, 0.504], [0.799, 1.148, 5.624], [5.366, 5.307, 1.349], [4.269, 0.675, 0.987], [0.52, 9.503, 1.984], [3.59, 4.732, 3.788], [7.643, 4.225, 0.325], [1.19, 4.61, 2.873], [3.75, 7.827, 4.603], [8.506, 4.765, 8.511], [10.212, 5.042, 0.024], [7.126, 4.11, 5.121], [5.345, 9.016, 6.629], [1.005, 9.279, 4.641], [6.966, 6.687, 10.556], [9.449, 2.665, 9.924], [7.672, 5.779, 2.505], [7.89, 9.15, 6.972], [6.456, 9.376, 10.236], [2.846, 5.444, 1.149], [4.219, 6.161, 9.644], [4.216, 7.787, 1.197], [8.813, 8.193, 9.633], [2.658, 8.505, 7.332], [5.684, 1.868, 4.895], [10.449, 7.335, 3.345], [7.447, 2.482, 2.906], [0.103, 8.937, 7.664], [8.38, 1.585, 4.975], [7.248, 1.785, 8.816], [3.63, 2.784, 10.067], [3.193, 10.532, 5.412], [1.504, 7.503, 9.447]], "Si": [[3.645, 2.329, 8.46], [9.008, 4.259, 9.936], [1.711, 0.134, 4.745], [1.257, 7.789, 7.865], [3.182, 1.829, 0.739], [7.042, 2.639, 4.501], [8.838, 1.707, 8.736], [4.191, 6.272, 0.646], [6.972, 5.518, 1.108], [6.757, 8.26, 6.187], [2.703, 4.402, 2.452], [10.584, 8.917, 3.417], [7.52, 8.255, 0.017]], "Sr": [[4.376, 9.652, 2.83], [1.116, 0.651, 8.191], [6.025, 0.787, 7.05], [3.474, 2.741, 5.306], [10.557, 7.346, 0.725], [5.731, 5.961, 4.132], [9.074, 5.471, 6.329], [1.862, 4.984, 9.292], [6.607, 1.195, 0.565], [1.712, 6.359, 4.639], [9.548, 4.039, 2.687], [4.089, 8.917, 9.531], [6.075, 5.045, 8.327]]}}, "structure_relaxed_by_dft": {"cubic_cell_side_angstrom": 10.616, "positions_angstrom": {"Al": [[9.941, 2.255, 5.695], [8.456, 0.9, 3.253], [3.675, 8.875, 5.97], [0.788, 0.678, 1.937], [7.732, 8.975, 3.127], [9.096, 9.214, 8.257]], "O": [[3.214, 2.921, 1.977], [6.702, 6.695, 6.566], [6.891, 8.289, 4.519], [0.965, 6.368, 7.045], [10.196, 3.825, 5.093], [9.408, 0.176, 8.986], [8.126, 8.352, 1.543], [4.793, 3.042, 7.585], [9.904, 1.425, 2.399], [2.22, 2.812, 7.855], [9.629, 2.128, 7.393], [7.021, 10.52, 2.727], [2.006, 0.734, 3.273], [9.209, 9.736, 3.758], [3.781, 0.692, 8.42], [1.692, 1.246, 0.531], [0.758, 1.141, 5.589], [5.371, 5.342, 1.381], [4.267, 0.667, 0.984], [0.528, 9.522, 1.976], [3.614, 4.742, 3.809], [7.571, 4.228, 0.271], [1.221, 4.566, 2.889], [3.739, 7.843, 4.593], [8.528, 4.774, 8.505], [10.159, 5.042, 0.075], [7.16, 4.132, 5.093], [5.33, 9.044, 6.602], [1.034, 9.269, 4.605], [6.951, 6.714, 10.568], [9.429, 2.663, 9.934], [7.705, 5.747, 2.478], [7.873, 9.131, 6.98], [6.452, 9.397, 10.251], [2.859, 5.449, 1.171], [4.214, 6.139, 9.644], [4.205, 7.787, 1.168], [8.803, 8.207, 9.65], [2.648, 8.494, 7.344], [5.675, 1.91, 4.897], [10.449, 7.341, 3.324], [7.448, 2.481, 2.893], [0.077, 8.857, 7.635], [8.369, 1.608, 4.972], [7.262, 1.73, 8.824], [3.645, 2.786, 10.063], [3.142, 10.55, 5.468], [1.485, 7.461, 9.442]], "Si": [[3.644, 2.316, 8.462], [8.978, 4.253, 9.943], [1.697, 0.136, 4.736], [1.259, 7.743, 7.862], [3.202, 1.846, 0.747], [7.037, 2.66, 4.478], [8.854, 1.69, 8.739], [4.193, 6.265, 0.639], [6.973, 5.53, 1.1], [6.732, 8.26, 6.192], [2.732, 4.403, 2.467], [10.59, 8.919, 3.4], [7.512, 8.273, 0.033]], "Sr": [[4.356, 9.618, 2.811], [1.154, 0.588, 8.087], [6.032, 0.799, 7.043], [3.461, 2.74, 5.298], [10.534, 7.364, 0.713], [5.764, 5.95, 4.114], [9.072, 5.474, 6.319], [1.818, 4.941, 9.31], [6.61, 1.242, 0.599], [1.71, 6.353, 4.622], [9.569, 4.027, 2.672], [4.126, 8.929, 9.537], [6.089, 5.034, 8.382]]}}, "run_times": ["a learned potential's quench at 7 K/ps in LAMMPS, 4 melts to a run, 4 runs (398 to 401 atoms): 3,312 to 3,410 s each on 4 vCPUs (AMD EPYC).", "a learned potential's quench of 6 small cells in LAMMPS (82 atoms): 180 s on 4 vCPUs (AMD EPYC).", "r²SCAN relaxation, 6 runs (77 to 82 atoms): 24 to 38 s each on 16 vCPUs (AMD EPYC, Intel Xeon).", "r²SCAN single point, 6 runs (77 to 82 atoms): 7 to 12 s each on 16 vCPUs (AMD EPYC, Intel Xeon).", "HSE06 single point, 6 runs (77 to 82 atoms): 16 to 39 s each on 16 vCPUs (AMD EPYC, Intel Xeon)."]}